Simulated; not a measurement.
{"series": "Local modes of C_O–Sc_Hf(+2) across hosts", "what_changes": "the host", "about": "These values are gathered from the members' own records, and the series may have further members that aren't given here. A pair of members is compared in the methods that have both. The methods disagree on it if two put it in opposite orders, each by more than any stated margin, and it's otherwise too close to tell if one is within that margin. Signs are counted likewise. A percentage is null where the mean size is within the margin. Agreement between methods doesn't show that they're right.", "quantities": [{"quantity": "the harmonic wavenumber of the highest local vibrational mode of the defect's light atoms and their neighbours, in cm⁻¹", "methods_and_checks": ["Plane-wave PAW DFT in VASP, by finite displacements, in cells of 64 to 224 sites. Each method relaxes the defect itself, on one fixed lattice. A mode counts as local only outside the host's phonon bands, so a defect with none may still vibrate faster than one whose mode lies in a gap between them. Another method's value is for the mode that is highest in r²SCAN, though it may not be that method's own highest. It's r²SCAN's value times their ratio, which may be from a smaller cell or fewer k-points. A small v is a vacancy. For modes of heavier atoms, r²SCAN passed a check against 45 measured lines in semiconductors, with none in an oxide. It found no mode for one. Its harmonic values of the rest were 2.0% off on average and 9% at worst, and its changes between defects in one host were 8% off, with the right sign in 269 of the 270 that were over 3%. HSE06 was about 2% off, and PBEsol and RPBE 3 to 4% too low."], "members": [{"member": "Hf₀.₅Zr₀.₅O₂ in hafnia's polar orthorhombic form, with Hf and Zr in alternate (001) planes", "note": "In r²SCAN it lies 45% above the host's phonon bands. The light atom with the largest share is C (65%), which is nearest to O at 1.36 Å and O at 1.42 Å.", "r²SCAN": 1133.0, "HSE06": 1180.0, "PBEsol": 1136.0, "RPBE": 1119.0}, {"member": "monoclinic HfO₂", "note": "In r²SCAN it lies 32% above the host's phonon bands. The light atom with the largest share is C (62%), which is nearest to O at 1.37 Å and O at 1.44 Å.", "r²SCAN": 1082.0, "HSE06": 1130.0, "PBEsol": 1080.0, "RPBE": 1063.0}, {"member": "polar orthorhombic HfO₂", "note": "In r²SCAN it lies 36% above the host's phonon bands. The light atom with the largest share is C (68%), which is nearest to O at 1.40 Å and O at 1.41 Å.", "r²SCAN": 1069.0, "HSE06": 1119.0, "PBEsol": 1072.0, "RPBE": 1055.0}], "agreement": {"margin": 10.0, "all methods": {"on_each_member's_sign": {"agree": 3, "disagree": 0}, "on_each_pair's_order": {"agree": 2, "disagree": 0, "too_close_to_tell": 1}}, "HSE06 against r²SCAN": {"on_each_member's_sign": {"agree": 3, "disagree": 0}, "on_each_pair's_order": {"agree": 3, "disagree": 0}, "mean_difference": 48.3, "mean_absolute_difference_as_percent_of_the_mean_size": 4.4, "mean_absolute_difference_in_changes_between_members_as_percent_of_their_mean_size": 4.7}, "PBEsol against r²SCAN": {"on_each_member's_sign": {"agree": 3, "disagree": 0}, "on_each_pair's_order": {"agree": 2, "disagree": 0, "too_close_to_tell": 1}, "mean_difference": 1.33, "mean_absolute_difference_as_percent_of_the_mean_size": 0.2, "mean_absolute_difference_in_changes_between_members_as_percent_of_their_mean_size": 7.8}, "RPBE against r²SCAN": {"on_each_member's_sign": {"agree": 3, "disagree": 0}, "on_each_pair's_order": {"agree": 2, "disagree": 0, "too_close_to_tell": 1}, "mean_difference": -15.7, "mean_absolute_difference_as_percent_of_the_mean_size": 1.4, "mean_absolute_difference_in_changes_between_members_as_percent_of_their_mean_size": 7.8}}}]}